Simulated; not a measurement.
{"reaction": "AlF3 + SiCl(CH3)3 → AlClF2 + SiF(CH3)3", "what": "Exchange of ligands in the gas: F on Al changes places with Cl on the Si of SiCl(CH3)3.", "about": "One reaction of two uncharged molecules in the gas. The first is a precursor for atomic layer or chemical vapour deposition, a fragment of one or the product of its earlier exchanges, and the other a co-reactant, etchant, by-product or radical that it may meet. Such reactions run where doses overlap, and are only analogues of those on a surface. The reaction was listed by rule, so the same pair may react faster in another way, and its molecules may never have been made. Each is taken as a monomer, though some, such as BH3 and many of Al's, dimerise. Formulas show which atoms are joined, and no multiple bonds.", "method": {"program": "PySCF 2.15.1, in Gaussian basis sets with density fitting. Elements beyond Kr have scalar-relativistic core potentials, and lighter ones no relativity.", "search": "The learned potential OrbMol-v2 searched each molecule's shapes, conformers and spins. It sought the path from random guesses with the bonds half made, and by drawing the free molecules together, and followed each saddle down on both sides. Isomers of one complex are taken to interconvert freely.", "structures": "The lowest few forms of each molecule and the lowest path's saddles were relaxed in ωB97X-D3(BJ), in def2-TZVP with def2-SVP on C and H. So were that path's intermediates, and the reactants' complex and the deepest one where the potential binds them by over 34 kJ/mol, in one whole spin. That functional also gave the harmonic vibrations (by finite differences), the dipoles, the Mayer bond orders and the Hirshfeld charges, whose free atoms are spherical, spin-restricted Hartree–Fock ones.", "energies": "Single points on those structures in def2-TZVPD, with no counterpoise correction. ωB97M-V is the main method, and each molecule has the spin that is lowest in it. Open shells are unrestricted, and so is a singlet saddle, pair's complex or molecule with a partly filled d shell, where ωB97X-D3(BJ) finds that lower. Those states were tested for stability only in that functional, from which the others start. The d⁰ molecules of Cr, Ru and Os were tested too, unless a doubt says otherwise, but are taken as open shells only where all four functionals prefer that by 8 kJ/mol or more, since exact exchange favours it. Other singlet molecules are restricted and untested. r²SCAN has no exact exchange, and usually puts barriers too low. Spin–orbit coupling is left out, but for the levels of free O, OH and halogen atoms, which are from separate first-order PBE0 runs in our DFT code.", "CCSD(T)": "On restricted Hartree–Fock orbitals with a frozen core, in def2-TZVPP, plus MP2's change on going to def2-QZVPP. It isn't extrapolated to a complete basis. Transition metals' outer s and p shells, and the d shells of Ga to Br and In to I, are correlated in these valence bases with no counterpoise correction, which overbinds their saddles and complexes (by up to 26 kJ/mol, or 39%, in a few tests in MP2).", "thermal_terms": "Ideal gases at 1 bar, of rigid rotors with unscaled harmonic vibrations, each in one conformer. The entropy of modes under about 100 cm⁻¹ is damped by Grimme's formula. All the methods share these terms.", "rates": "Transition-state theory from the free reactants over each saddle, with Eckart's tunnelling. That is in series with their meeting, as hard spheres 5 Å across, and with the products' parting, by detailed balance with such a meeting (or for a single product, with its falling apart at kT/h). They're forward rates, in the limit of high pressure, with any complex in a steady state. An error of 10 kJ/mol changes one eightfold at 300 °C. The shared entropies' error can be tenfold too, and isn't in the spread."}, "known_errors": ["Against measurements on small molecules, ωB97M-V missed three of our five marks. Its reaction enthalpies are off by 7 kJ/mol on average (8%) in 27 cases with no transition metal, which passed, and by 20 (24%) in 14 with one, which missed. Its 16 rates of abstraction are off threefold on average, which passed. Its 12 other rates are off twentyfold, and their changes between like cases by 106%, which missed. The worst are its only two of transition metals: Ti(NMe2)4 with NH3 is ten million times too slow, for no known reason, and Fe(CO)4 with H2, which changes spin, 20,000 times too fast. Its 20 activation energies are off by 7 kJ/mol (42%), which missed. In that order CCSD(T), which lacks that Ti case, is off by 6%, 16%, elevenfold, eightfold and 21%. Four more cases have no calculated rate. Nearly all the rates are of silanes and germanes, and none is of Mo, W, Ru, Rh or Ir, nor of an exchange between centres, a silylation, an addition to an oxo or a transfer of O.", "In 47 random cases with a rate, most of them small, a separate search from other random starts gave one over ten times higher in 1 (2%), by 300,000 times, and over ten times lower in 2.", "DFT refines only the potential's lowest saddle for a stage, unless that fails. "], "molecules": {"AlF3": {"spin": "singlet", "reacting_bonds": ["Al–F 1.64 Å, order 1.15"], "charges_e": ["Al +0.86"], "dipole_D": 0.0, "symmetry_number": 6}, "SiCl(CH3)3": {"spin": "singlet", "reacting_bonds": ["Si–Cl 2.08 Å, order 1.09"], "charges_e": ["Si +0.39"], "dipole_D": 2.32, "symmetry_number": 3}, "AlClF2": {"spin": "singlet", "reacting_bonds": ["Al–Cl 2.06 Å, order 1.27"], "charges_e": ["Al +0.75"], "dipole_D": 0.44, "symmetry_number": 2}, "SiF(CH3)3": {"spin": "singlet", "reacting_bonds": ["Si–F 1.62 Å, order 1.07"], "charges_e": ["Si +0.45"], "dipole_D": 1.9, "symmetry_number": 3}}, "reaction_enthalpy_at_298_K_kJ_mol": {"ωB97M-V": -17.2, "PW6B95-D3(BJ)": -17.0, "PBE0-D3(BJ)": -14.4, "r²SCAN-D4": -18.4, "CCSD(T)": -15.3, "range": "4.0 kJ/mol, 24% of their mean size", "signs": "agree"}, "of_which_zero_point_kJ_mol": -0.3, "reaction_entropy_at_298_K_J_mol_K": 11.4, "ωB97M-V_reaction_free_energy_at_1_bar_kJ_mol": {"100 °C": -21.5, "200 °C": -22.5, "300 °C": -23.6, "400 °C": -24.7}, "paths": [{"whole_spin": "singlet", "tries": 128, "path": "The lowest found. A lower one may exist.", "stages": [{"saddle_between": "the reactants' complex and the products' complex, by descents on the potential, whose saddle is like this one", "imaginary_mode_cm-1": "181i", "enthalpy_over_the_free_reactants_at_298_K_kJ_mol": {"ωB97M-V": -27.5, "PW6B95-D3(BJ)": -28.5, "PBE0-D3(BJ)": -23.3, "r²SCAN-D4": -29.5, "CCSD(T)": -14.4, "range": "15.1 kJ/mol, 61% of their mean size", "signs": "agree"}, "of_which_zero_point_kJ_mol": 4.3, "entropy_at_298_K_J_mol_K": -163.2, "parting": ["Al–F 1.75 Å, order 0.71", "Si–Cl 2.58 Å, order 0.43"], "forming": ["Al–Cl 2.18 Å, order 0.81", "Si–F 2.02 Å, order 0.40"], "charge_on_the_first_reactants_atoms_e": -0.21, "structure_Å": "Al 0.00 0.00 0.00; F -0.74 1.47 -0.18; F 1.72 0.23 0.21; F -0.32 -1.19 -1.10; C 2.23 -0.26 3.91; H 2.19 -1.36 4.00; H 1.37 0.17 4.44; H 3.16 0.08 4.41; Si 2.34 0.31 2.13; C 3.88 -0.49 1.47; H 4.24 0.00 0.56; H 4.66 -0.47 2.24; H 3.67 -1.55 1.23; C 2.11 2.14 2.08; H 1.04 2.39 2.11; H 2.59 2.60 2.96; H 2.53 2.58 1.16; Cl -0.05 -0.68 2.07"}], "lowest_complexes_found": [{"what": "the products' complex", "enthalpy_over_the_free_reactants_at_298_K_kJ_mol": {"ωB97M-V": -122.2, "PW6B95-D3(BJ)": -122.5, "PBE0-D3(BJ)": -117.1, "r²SCAN-D4": -125.0, "range": "7.9 kJ/mol, 6% of their mean size", "signs": "agree"}, "entropy_at_298_K_J_mol_K": -143.8, "parting": ["Al–F 1.87 Å, order 0.49", "Si–Cl 4.20 Å, order 0.00"], "forming": ["Al–Cl 2.10 Å, order 1.15", "Si–F 1.72 Å, order 0.70"], "charge_on_the_first_reactants_atoms_e": -0.16}, {"what": "the reactants' complex", "enthalpy_over_the_free_reactants_at_298_K_kJ_mol": {"ωB97M-V": -83.9, "PW6B95-D3(BJ)": -86.9, "PBE0-D3(BJ)": -84.8, "r²SCAN-D4": -87.6, "range": "3.7 kJ/mol, 4% of their mean size", "signs": "agree"}, "entropy_at_298_K_J_mol_K": -144.5, "parting": ["Al–F 1.66 Å, order 1.01", "Si–Cl 2.17 Å, order 0.80"], "forming": ["Al–Cl 2.34 Å, order 0.54", "Si–F 3.35 Å, order 0.00"], "charge_on_the_first_reactants_atoms_e": -0.35}]}], "rates": {"°C": [100, 200, 300, 400], "log10_rate_constant_cm3_per_molecule_and_s": {"ωB97M-V": [-11.2, -11.9, -12.3, -12.6], "PW6B95-D3(BJ)": [-11.1, -11.8, -12.2, -12.5], "PBE0-D3(BJ)": [-11.8, -12.3, -12.7, -12.9], "r²SCAN-D4": [-10.9, -11.7, -12.1, -12.4], "CCSD(T)": [-13.0, -13.3, -13.5, -13.6], "range": [2.1, 1.6, 1.4, 1.2]}, "ωB97M-V_log10_chance_per_collision": [-1.7, -2.4, -2.9, -3.2], "ωB97M-V_limited_at_300_°C_by": "a saddle", "ωB97M-V_tunnelling_factor_at_the_highest_saddle": [1.0, 1.0, 1.0, 1.0]}, "doubts": ["Some of these results are doubtful; see the notes after them."], "notes_on_the_results": {"doubts": ["Its highest saddle lies below the free reactants in electronic energy, where transition-state theory overstates the rate. No barrier was sought on the way into the complex before it."]}, "run_times": ["search over shapes, conformers and spins, with the learned potential OrbMol-v2, 4 runs (4 to 14 atoms): 13 to 29 s each on 4 vCPUs (AMD EPYC).", "ωB97X-D3(BJ) relaxations and vibrations, and single points in four functionals, in PySCF, 2 runs (4 atoms): 55 to 58 s each on 4 vCPUs (AMD EPYC).", "ωB97X-D3(BJ) relaxations and vibrations, and single points in four functionals, in PySCF, 2 runs (14 atoms): 220 to 279 s each on 8 vCPUs (Intel Xeon).", "search for a reaction's path, with the learned potential OrbMol-v2, 2 runs (18 atoms): 471 to 478 s each on 16 vCPUs (AMD EPYC).", "ωB97X-D3(BJ) saddle search and vibrations, and single points in four functionals, in PySCF (18 atoms): 1,882 s on 8 vCPUs (AMD EPYC).", "ωB97X-D3(BJ) relaxation of a complex, its vibrations, and single points in four functionals, in PySCF, 2 runs (18 atoms): 1,948 to 2,078 s each on 8 vCPUs (AMD EPYC, Intel Xeon).", "CCSD(T) in a triple-zeta basis, and MP2 in that and a quadruple-zeta one, in PySCF (18 atoms): 5,213 s on 32 vCPUs (Intel Xeon).", "CCSD(T) in a triple-zeta basis, and MP2 in that and a quadruple-zeta one, in PySCF, 2 runs (4 atoms): 43 to 60 s each on 4 vCPUs (AMD EPYC).", "CCSD(T) in a triple-zeta basis, and MP2 in that and a quadruple-zeta one, in PySCF (14 atoms): 504 s on 16 vCPUs (AMD EPYC).", "CCSD(T) in a triple-zeta basis, and MP2 in that and a quadruple-zeta one, in PySCF (14 atoms): 721 s on 8 vCPUs (AMD EPYC)."]}